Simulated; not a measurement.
{"formula": "Fr2RbSbBr6", "space_group": "Fm-3m", "property": "orbital make-up of the electronic states", "method": {"name": "r²SCAN+rVV10, with Löwdin's projections of the states", "program": "our DFT code", "known_error": "In our tests on 61 crystals, our DFT code and VASP agreed within 0.05 eV on a centre and 1 point on a share nine times in ten, but another choice of orbitals often changes a share by 10 to 60% of itself, and typically moves a centre by 0.1 eV, or by 0.3 for an early metal's d and 0.7 for a metal's p."}, "notes": ["Our DFT code projects the states on free atoms' orbitals, made orthogonal by Löwdin's method, and our own script averages over energy, so counts and shares are approximate.", "A shell's centre is the mean energy of the middle 80% of its filled states, over all its element's atoms, and its marks are the means around their 10% and 90% points. Its count includes its share of the bonds, so a formally empty shell has one too.", "Energies are from the valence-band top, and states are counted down to −17 eV. A shell may have gaps between its marks, so its centre is a mean and needn't be a level. Weight in a distant band can pull a mark far out, and the centre too.", "The shares of the highest filled and the lowest empty state are means over any states that are degenerate with them. Those within 0.3 eV can differ, since a flatter band nearby can outweigh that state.", "The rest of the states lies in shells that aren't named, such as most elements' outer s, or in no orbital, as between the atoms. Most metals' empty p shells aren't projected on, so their neighbours' counts and shares take in part of that weight.", "These states are calculated without spin–orbit coupling, which would split Br 4p, Rb 4p and Sb 5p.", "The remaining notes are on the crystal's structure and ground state.", "Nearly all the compounds of Fr from which the hull is built are copies of like elements' compounds, so a missing competing phase is likelier than usual.", "The gap of a halide in r²SCAN+rVV10 is typically 25 to 35% too narrow, by our tests.", "With spin–orbit coupling a gap in r²SCAN+rVV10 is usually too narrow, so it needn't be nearer the real one than the gap without."], "values": {"filled_shells": {"Rb 4p": {"electrons_per_atom": 6.0, "centre_eV": -9.85, "lower_mark_eV": -9.9, "upper_mark_eV": -9.7}, "Sb 5s": {"electrons_per_atom": 2.0, "centre_eV": -7.32, "lower_mark_eV": -11.9, "upper_mark_eV": -0.1}, "Sb 5p": {"electrons_per_atom": 2.1, "centre_eV": null, "lower_mark_eV": null, "upper_mark_eV": -3.7}, "Br 4p": {"electrons_per_atom": 5.6, "centre_eV": -1.85, "lower_mark_eV": -3.5, "upper_mark_eV": -1.1}}, "shares_within_0.3_eV_of_the_valence_band_top_percent": {"Br 4p": 75, "Sb 5s": 22, "the rest": 3}, "shares_within_0.3_eV_of_the_conduction_band_bottom_percent": {"Sb 5p": 56, "Br 4p": 22, "the rest": 22}, "shares_of_the_highest_filled_state_percent": {"Br 4p": 76, "Sb 5s": 22, "the rest": 2}, "shares_of_the_lowest_empty_state_percent": {"Sb 5p": 55, "Br 4p": 18, "the rest": 27}}, "structure": {"cell": {"a": 11.899}, "sites": [["Fr", "8c", 0.25, 0.25, 0.25], ["Rb", "4a", 0, 0, 0], ["Sb", "4b", 0.5, 0.5, 0.5], ["Br", "24e", 0.2663, 0, 0]], "relaxed_in": "r²SCAN+rVV10", "starting_structure": "a guess, made by putting other elements into another crystal's structure, with its cell estimated from like compounds, by learned potentials and a fit to DFT's volumes"}, "ground_state": {"method": "r²SCAN+rVV10", "program": "our DFT code", "energy_above_hull_meV_per_atom": 55, "magnetic_order": "none"}, "notes_on_the_results": {"notes": ["Part of Sb 5p lies far down, among the s bands, which pull its lower mark down to −13.8 eV, and can pull its centre too, which comes out at −4.66 eV, so neither is given as a value.", "The highest energy at which Rb 4p holds most of the states is −9.81 eV, and the next band begins 1.15 eV above that."]}, "run_times": {"this_property": ["Our DFT code, r²SCAN+rVV10 single point with density of states (10 atoms, 4×4×4 k-mesh, 8×8×8 k-mesh for the density of states): 21 s on 16 vCPUs (Intel Xeon)."]}}